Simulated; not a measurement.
{"series": "Wet etching by HF with acetic acid, with 3 further water molecules: Si–N(SiH₃)₂, with NH₂ or F on the centre", "what_changes": "the number of F groups on the centre", "about": "These values are gathered from the members' own records, and the series may have further members that aren't given here. A pair of members is compared in the methods that have both. The methods disagree on it if two put it in opposite orders, each by more than any stated margin, and it's otherwise too close to tell if one is within that margin. Signs are counted likewise. A percentage is null where the mean size is within the margin. Agreement between methods doesn't show that they're right.", "quantities": [{"quantity": "the free-energy barrier at 25 °C, in kJ/mol, as the largest rise from the separate reactants, their complex or an intermediate", "methods_and_checks": ["Each cluster is a free molecule, whose name gives the bond that breaks after a dash, or as atoms 1 and 2 of its SMILES, and one step's rate isn't a film's etch rate. The functionals' values are def2-TZVPD single points by PySCF 2.15.1, in SMD water unless another continuum is named, on B3LYP-D4's structures, which a learned potential proposed, and with B3LYP-D4's vibrations. Any CCSD(T) is Psi4 1.11's DLPNO, with MP2's correction to the basis limit and ωB97M-V's solvation. The separate reactants are the cluster alone, and the etchant with its waters, each at 1 mol/L but for water, which is pure. Every method's barrier is along the path whose top is the lowest found by ωB97M-V, though it may start from a minimum beside that path, and every method's highest free energy is on that same path, which needn't be the lowest by the other methods. These calculations missed their check against measurements. ωB97M-V's barriers are 13 kJ/mol (17%) off on average for molecules in water, and order 49 of 53 clearly different pairs rightly, but its differences are about as far off as the measured ones are large. Against films' etch rates it's 27 kJ/mol (30%) off for Si, Ge and their compounds, and 44 (54%) too low for metals' oxides. It orders only 24 of 35 clear pairs of films rightly, and wrongly makes nitride faster than silica in dilute HF, and Ge slower than Si in H₂O₂.", "The etchant's parts start together, and the cost of bringing them together from a dilute bath is left out."]}, {"quantity": "the path's highest free energy above the separate reactants at 25 °C, in kJ/mol", "methods_and_checks": ["Each cluster is a free molecule, whose name gives the bond that breaks after a dash, or as atoms 1 and 2 of its SMILES, and one step's rate isn't a film's etch rate. The functionals' values are def2-TZVPD single points by PySCF 2.15.1, in SMD water unless another continuum is named, on B3LYP-D4's structures, which a learned potential proposed, and with B3LYP-D4's vibrations. Any CCSD(T) is Psi4 1.11's DLPNO, with MP2's correction to the basis limit and ωB97M-V's solvation. The separate reactants are the cluster alone, and the etchant with its waters, each at 1 mol/L but for water, which is pure. Every method's barrier is along the path whose top is the lowest found by ωB97M-V, though it may start from a minimum beside that path, and every method's highest free energy is on that same path, which needn't be the lowest by the other methods. These calculations missed their check against measurements. ωB97M-V's barriers are 13 kJ/mol (17%) off on average for molecules in water, and order 49 of 53 clearly different pairs rightly, but its differences are about as far off as the measured ones are large. Against films' etch rates it's 27 kJ/mol (30%) off for Si, Ge and their compounds, and 44 (54%) too low for metals' oxides. It orders only 24 of 35 clear pairs of films rightly, and wrongly makes nitride faster than silica in dilute HF, and Ge slower than Si in H₂O₂.", "The etchant's parts start together, and the cost of bringing them together from a dilute bath is left out."], "members": [{"member": "Si(NH₂)₃–N(SiH₃)₂", "ωB97M-V": 3.9, "PBE0-D3(BJ)": 6.5, "r²SCAN-D4": 2.6, "LC-ωPBE-D3(BJ)": 3.2, "ωB97M-V in C-PCM": 19.0}, {"member": "SiF₃–N(SiH₃)₂", "ωB97M-V": 27.7, "PBE0-D3(BJ)": 34.1, "r²SCAN-D4": 26.4, "LC-ωPBE-D3(BJ)": 30.0, "ωB97M-V in C-PCM": 40.1}], "agreement": {"margin": 4.0, "all methods": {"on_each_member's_sign": {"agree": 1, "disagree": 0, "too_close_to_tell": 1}, "on_each_pair's_order": {"agree": 1, "disagree": 0}}, "PBE0-D3(BJ) against ωB97M-V": {"on_each_member's_sign": {"agree": 1, "disagree": 0, "too_close_to_tell": 1}, "on_each_pair's_order": {"agree": 1, "disagree": 0}, "mean_difference": 4.5, "mean_absolute_difference_as_percent_of_the_mean_size": 28.5, "mean_absolute_difference_in_changes_between_members_as_percent_of_their_mean_size": 16.0}, "r²SCAN-D4 against ωB97M-V": {"on_each_member's_sign": {"agree": 1, "disagree": 0, "too_close_to_tell": 1}, "on_each_pair's_order": {"agree": 1, "disagree": 0}, "mean_difference": -1.3, "mean_absolute_difference_as_percent_of_the_mean_size": 8.2, "mean_absolute_difference_in_changes_between_members_as_percent_of_their_mean_size": 0.0}, "LC-ωPBE-D3(BJ) against ωB97M-V": {"on_each_member's_sign": {"agree": 1, "disagree": 0, "too_close_to_tell": 1}, "on_each_pair's_order": {"agree": 1, "disagree": 0}, "mean_difference": 0.8, "mean_absolute_difference_as_percent_of_the_mean_size": 9.5, "mean_absolute_difference_in_changes_between_members_as_percent_of_their_mean_size": 12.6}, "ωB97M-V in C-PCM against ωB97M-V": {"on_each_member's_sign": {"agree": 1, "disagree": 0, "too_close_to_tell": 1}, "on_each_pair's_order": {"agree": 1, "disagree": 0}, "mean_difference": 13.8, "mean_absolute_difference_as_percent_of_the_mean_size": 87.0, "mean_absolute_difference_in_changes_between_members_as_percent_of_their_mean_size": 11.3}}}]}